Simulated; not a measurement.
{"material": "R-3 CaSnF₆(01-12) on F-43m SiC(111)B", "family": "junctions of semiconductors and insulators", "design": {"substrate": "SiC", "film": "CaSnF6", "fit": 1}, "method": "One abrupt interface between two stoichiometric slabs in vacuum, at 0 K, with the film strained to the substrate. Indices are on the axes of each space group's standard setting. Each crystal was relaxed beforehand in r²SCAN+rVV10 in VASP. The learned potential PET-MAD ranked its faces and endings, and with D3 chose the arrangement, and but for magnetic metals and some other magnets set the film's thinning and inner displacements and each slab's far face, which DFT holds as they are. r²SCAN+rVV10 in our DFT code (PAW, 480 eV, dipole correction) relaxed up to 6 Å on each side of the interface, and the same atoms of each slab alone, for up to three pairs of endings. The values are those of the pair with the highest work of separation less the cost of its two cuts, which is the potential's less what the bare slabs gain in DFT. Band edges are those of the unstrained bulk crystals in HSE06, plus any spin–orbit shift from r²SCAN in VASP, lined up by the atoms' potentials in each slab's middle, and followed to the interface along any field there.", "check_against_measurements": {"summary": "The valence offsets were compared with published measurements on 103 pairs, whatever face was measured, and the conduction offsets on 40, many of them derived from measured gaps. They were 0.91 and 0.93 eV off (root mean square). Half of the valence offsets were within 0.38 eV, but 19 missed by over 1 eV, and the worst by 3.9 eV. Sorted afterwards, those with a face that is said to be made neutral by a partly filled plane, or with a warning of a field, did no better than predicting no change, and those with a gap of over 6 eV were about 1.2 eV off. The work and the dipole are unchecked. About a fifth of the library was added after this comparison: most of its magnets, ordered alloys and semimetals, every crystal of over 24 atoms, and those with Pr, Nd or a noble gas.", "properties": {"valence offset": {"bar": "missed, with a mean error in a change of 0.92 eV, against a bar of 0.35 and 1.76 for predicting no change", "least_change_taken_as_resolved": "0.95 eV"}, "conduction offset": {"bar": "missed, with a mean error in a change of 0.70 eV, against a bar of 0.35 and 1.42 for predicting no change", "least_change_taken_as_resolved": "0.95 eV"}}}, "known_limit": "Our DFT code often warns that a k-mesh, which is shifted off Γ, lacks the crystal's symmetry. For 107 bulk crystals with that warning, the HSE06 gaps were within 0.1 eV of VASP's. Its effect on the slabs is untested.", "warnings": ["Nothing tests how far the two crystals would react in time, or whether this interface could be grown. Other faces, endings or oxygen contents can give very different values."], "caution": "Some of these results are doubtful; see the notes after them.", "substrate": {"formula": "SiC", "space_group": "F-43m", "lattice_lengths_A": [4.35, 4.35, 4.35], "face": "(111)B", "cells_in_the_ending": 4, "outer_planes_before_relaxing": "C₃, Si₄ at 0.6 Å, C₄ at 2.5 Å", "on_the_relaxed_bare_face": "each element's outermost atom lies at a depth of 0.0 Å for C and 0.5 Å for Si", "hse06_gap_eV": 2.22, "r2scan_rvv10_gap_without_spin_orbit_coupling_eV": 1.68, "spin_orbit_coupling_included": false, "bare_ionisation_energy_eV": 7.66, "bare_electron_affinity_eV": 5.44}, "film": {"formula": "CaSnF6", "space_group": "R-3", "lattice_lengths_A": [5.176, 5.176, 15.222], "face": "(01-12)", "cells_in_the_ending": 1, "outer_planes_before_relaxing": "F, F₂ at 1.2 Å, CaSn at 1.8 Å, F₂ at 2.4 Å (the cut goes through a plane of F₂, and leaves it partly filled, with F)", "on_the_relaxed_bare_face": "each element's outermost atom lies at a depth of 0.0 Å for F, 1.8 Å for Sn and 1.9 Å for Ca", "note": "The lattice lengths are the unstrained crystal's, and the bare levels the strained film's.", "hse06_gap_eV": 7.97, "r2scan_rvv10_gap_without_spin_orbit_coupling_eV": 6.47, "spin_orbit_coupling_included": true, "bare_ionisation_energy_eV": 11.68, "bare_electron_affinity_eV": 3.71}, "fit": "2 cells of CaSnF₆(01-12) on 8 of SiC(111)B, with [01-1-1] along [10-1], in 65.6 Å² and 224 atoms; the film is strained by +4.5% and +2.9% in the plane and +0.3% along its normal", "values": {"valence_offset_eV": -3.68, "conduction_offset_eV": 2.06, "work_of_separation_J_per_m2": 1.58, "shortest_distance_across_A": 1.78, "interface_dipole_eV": 0.33, "alignment": "straddling (type I), with the lower conduction edge in SiC and the higher valence edge in SiC"}, "standard_errors": {"valence_offset_eV": 0.1, "conduction_offset_eV": 0.1, "interface_dipole_eV": 0.1}, "definitions": {"valence_offset_eV": "The film's valence edge less the substrate's.", "conduction_offset_eV": "The film's conduction edge less the substrate's.", "work_of_separation_J_per_m2": "The energy to part the interface into two relaxed slabs, with the film still strained.", "shortest_distance_across_A": "The shortest distance between an atom of the substrate and one of the film.", "interface_dipole_eV": "How far joining raises the film's levels against the substrate's, from where a common vacuum level puts them.", "standard_errors": "Rough allowances for tied endings, a field in a slab, charge in r²SCAN's bands or a semimetal's gap on the k-mesh. They aren't statistical, and leave out the method's own error."}, "search": ["the learned potential PET-MAD, with D3's dispersion, relaxed 32 placings of 2 pairs of endings, and has a work of separation of 1.62 J/m² for this one", "SiC(111)B is made neutral by a partly filled outer plane, and ends, before relaxing and in 4 cells of its face, in C₃, Si₄ at 0.6 Å, C₄ at 2.5 Å", "CaSnF₆ ends, before relaxing and in one cell of its face, in F, F₂ at 1.2 Å, CaSn at 1.8 Å, F₂ at 2.4 Å (the cut goes through a plane of F₂, and leaves it partly filled, with F)"], "other_endings": ["in the same DFT with SiC ending in Si, C₄ at 1.9 Å, Si₄ at 2.5 Å, which ranks 0.93 J/m² behind: valence offset −6.15 eV, conduction offset −0.40 eV, dipole −0.35 eV and work of separation 0.49 J/m², with a bare ionisation energy of 5.89 eV for SiC and F–Si nearest across (its joined cell's furthest atom, of Si, moved 2.07 Å; less sure, for a field in a slab, states deep in a bare slab's gap, a rearranged joined cell, a rearranged bare slab and a slab that may have changed form)"], "bonding": "shortest distance across 1.78 Å (F–Si, the film's atom first); contacts within 1.17 times their covalent radii and 0.7 Å of both atoms' shortest: F–Si 4.6 per nm² at 1.78–1.93 Å, Ca–C 3.1 per nm² at 2.62 Å", "structure": {"cell_A": [[6.152, 0.0, 0.0], [0.0, 10.656, 0.0], [0.0, 0.0, 56.0]], "symbols": "C Si Si Si Si C C C C Si Si Si Si C C C C Si Si Si Si C C C C Si Si Si Si C C C C Si Si Si Si C C C C Si Si Si Si C C C C Si Si Si Si C C C C Si Si Si Si C C C C Si Si Si Si C C C C Si Si Si Si C C C C Si Si Si Si C C C C Si Si Si Si C C C C Si Si Si Si C C C C Si Si Si Si C C C C Si Si Si Si C C C C Si Si Si Si C C C C Si Si Si Si C C C C Si Si Si Si C C C F F F Ca Sn F F F F F F Ca Sn F F F F F F Ca Sn F F F F F F Ca Sn F F F F F F Ca Sn F F F F F F Ca Sn F F F F F F Ca Sn F F F F F F Ca Sn F F F F F F Ca Sn F F F F F F Ca Sn F F F", "substrate_atoms": 144, "positions_from_the_learned_potential_A": [[3.08, 1.78, 7.25], [0.0, 3.55, 7.9], [1.6, 0.92, 8.15], [3.08, 3.48, 8.14], [4.56, 0.92, 8.15], [3.08, 1.78, 8.96], [1.52, 4.43, 8.6], [0.0, 1.79, 8.6], [4.63, 4.43, 8.6], [1.53, 4.44, 10.58], [3.08, 1.77, 10.74], [4.62, 4.44, 10.58], [0.0, 1.78, 10.58], [4.63, 2.67, 11.23], [6.15, 10.66, 11.18], [1.52, 2.67, 11.23], [3.08, 10.64, 11.23], [0.0, -0.0, 13.12], [4.61, 2.66, 13.12], [3.08, -0.0, 13.12], [1.54, 2.66, 13.12], [0.0, 3.55, 13.74], [1.54, 0.89, 13.74], [3.08, 3.55, 13.74], [4.61, 0.89, 13.74], [1.54, 0.89, 15.63], [0.0, 3.55, 15.63], [4.61, 0.89, 15.63], [3.08, 3.55, 15.63], [1.54, 4.44, 16.26], [3.08, 1.78, 16.26], [4.61, 4.44, 16.26], [0.0, 1.78, 16.26], [3.08, 1.78, 18.14], [1.54, 4.44, 18.14], [0.0, 1.78, 18.14], [4.61, 4.44, 18.14], [0.0, -0.0, 18.77], [4.61, 2.66, 18.77], [3.08, -0.0, 18.77], [1.54, 2.66, 18.77], [4.61, 2.66, 20.65], [3.08, 5.33, 20.65], [1.54, 2.66, 20.65], [0.0, 5.33, 20.65], [1.54, 0.89, 21.28], [0.0, 3.55, 21.28], [4.61, 0.89, 21.28], [3.08, 3.55, 21.28], [6.15, 3.55, 23.16], [1.54, 0.89, 23.16], [3.08, 3.55, 23.16], [4.61, 0.89, 23.16], [3.08, 1.78, 23.78], [1.54, 4.44, 23.79], [0.01, 1.78, 23.8], [4.62, 4.44, 23.79], [1.56, 4.44, 25.68], [3.08, 1.77, 25.65], [4.61, 4.46, 25.67], [0.03, 1.76, 25.69], [4.64, 2.68, 26.25], [3.07, 5.32, 26.31], [1.58, 2.67, 26.34], [0.01, 5.31, 26.29], [6.12, 0.01, 28.23], [4.45, 2.5, 28.07], [0.03, 5.61, 28.15], [1.72, 2.56, 28.25], [1.5, 0.87, 28.81], [3.22, 3.56, 28.89], [4.6, 0.86, 28.63], [0.0, 7.11, 7.25], [3.08, 8.88, 7.9], [4.67, 6.25, 8.15], [6.15, 8.81, 8.14], [1.48, 6.25, 8.15], [0.0, 7.1, 8.96], [4.6, 9.76, 8.6], [3.08, 7.12, 8.6], [1.55, 9.76, 8.6], [4.61, 9.76, 10.58], [6.15, 7.1, 10.74], [1.54, 9.76, 10.58], [3.08, 7.11, 10.58], [1.55, 8.0, 11.23], [3.08, 5.33, 11.18], [4.6, 8.0, 11.23], [6.15, 5.31, 11.23], [3.08, 5.33, 13.12], [1.54, 7.99, 13.12], [0.0, 5.33, 13.12], [4.61, 7.99, 13.12], [3.08, 8.88, 13.74], [4.61, 6.22, 13.74], [6.15, 8.88, 13.74], [1.54, 6.22, 13.74], [4.61, 6.22, 15.63], [3.08, 8.88, 15.63], [1.54, 6.22, 15.63], [6.15, 8.88, 15.63], [4.61, 9.77, 16.26], [0.0, 7.1, 16.26], [1.54, 9.77, 16.26], [3.08, 7.1, 16.26], [6.15, 7.1, 18.14], [4.61, 9.77, 18.14], [3.08, 7.1, 18.14], [1.54, 9.77, 18.14], [3.08, 5.33, 18.77], [1.54, 7.99, 18.77], [0.0, 5.33, 18.77], [4.61, 7.99, 18.77], [1.54, 7.99, 20.65], [0.0, 10.66, 20.65], [4.61, 7.99, 20.65], [3.08, 10.66, 20.65], [4.61, 6.22, 21.28], [3.08, 8.88, 21.28], [1.54, 6.22, 21.28], [6.15, 8.88, 21.28], [3.08, 8.88, 23.16], [4.61, 6.22, 23.16], [6.15, 8.88, 23.16], [1.54, 6.22, 23.16], [0.0, 7.1, 23.79], [4.61, 9.77, 23.78], [3.07, 7.1, 23.8], [1.54, 9.76, 23.78], [4.61, 9.79, 25.66], [6.15, 7.1, 25.66], [1.52, 9.77, 25.66], [3.04, 7.09, 25.69], [1.5, 8.01, 26.34], [0.0, 10.64, 26.29], [4.58, 8.01, 26.25], [3.06, 10.64, 26.28], [3.1, 5.34, 28.24], [1.34, 7.92, 28.25], [3.03, 0.21, 28.14], [4.81, 7.82, 28.05], [4.61, 6.21, 28.69], [6.0, 8.9, 28.87], [1.58, 6.23, 28.8], [0.79, 4.04, 48.75], [5.19, 2.14, 47.48], [1.86, 1.73, 47.44], [3.69, 0.59, 46.87], [0.63, 3.25, 47.01], [5.51, 4.68, 46.46], [2.27, 4.25, 46.43], [0.47, 2.59, 45.14], [3.49, 1.39, 44.83], [1.62, 5.03, 43.56], [4.41, 4.44, 43.53], [0.19, 3.32, 43.02], [3.27, 0.65, 43.02], [2.16, 2.21, 42.49], [4.94, 1.58, 42.46], [2.97, 5.22, 41.22], [5.95, 4.07, 40.95], [3.98, 2.39, 39.7], [0.61, 1.76, 39.67], [2.57, 0.65, 39.15], [5.65, 3.31, 39.14], [4.54, 4.87, 38.62], [1.17, 4.24, 38.59], [5.35, 2.56, 37.34], [2.18, 1.41, 37.07], [0.2, 5.05, 35.83], [2.98, 4.42, 35.8], [4.95, 3.32, 35.27], [1.87, 0.65, 35.27], [0.73, 2.17, 34.71], [3.53, 1.62, 34.73], [1.62, 5.27, 33.45], [4.84, 3.77, 33.05], [2.73, 2.68, 31.8], [5.58, 1.99, 31.16], [1.55, 0.9, 31.43], [4.37, 3.57, 31.13], [3.49, 5.31, 31.31], [6.09, 4.54, 30.76], [0.19, 3.38, 28.57], [0.79, 9.37, 48.75], [5.19, 7.47, 47.48], [1.86, 7.06, 47.44], [3.69, 5.92, 46.87], [0.63, 8.57, 47.01], [5.51, 10.01, 46.46], [2.27, 9.58, 46.43], [0.47, 7.91, 45.14], [3.49, 6.72, 44.83], [1.62, 10.36, 43.56], [4.41, 9.77, 43.53], [0.19, 8.65, 43.02], [3.27, 5.98, 43.02], [2.16, 7.54, 42.49], [4.94, 6.91, 42.46], [2.97, 10.55, 41.22], [5.95, 9.4, 40.95], [3.98, 7.71, 39.7], [0.61, 7.09, 39.67], [2.57, 5.98, 39.15], [5.65, 8.64, 39.14], [4.54, 10.2, 38.62], [1.17, 9.57, 38.59], [5.35, 7.89, 37.34], [2.18, 6.74, 37.07], [0.2, 10.38, 35.83], [2.98, 9.75, 35.8], [4.95, 8.65, 35.27], [1.87, 5.98, 35.27], [0.74, 7.52, 34.72], [3.52, 6.91, 34.69], [1.77, 10.63, 33.44], [4.53, 9.07, 33.08], [3.07, 7.88, 30.99], [5.72, 7.17, 31.59], [1.49, 6.17, 31.42], [4.8, 8.85, 31.13], [3.59, 10.41, 30.97], [0.34, 9.78, 31.48], [2.81, 8.94, 28.6]], "relaxed_positions_A": [[3.08, 1.78, 7.25], [0.0, 3.55, 7.9], [1.6, 0.92, 8.15], [3.08, 3.48, 8.14], [4.56, 0.92, 8.15], [3.08, 1.78, 8.96], [1.52, 4.43, 8.6], [0.0, 1.79, 8.6], [4.63, 4.43, 8.6], [1.53, 4.44, 10.58], [3.08, 1.77, 10.74], [4.62, 4.44, 10.58], [0.0, 1.78, 10.58], [4.63, 2.67, 11.23], [6.15, 10.66, 11.18], [1.52, 2.67, 11.23], [3.08, 10.64, 11.23], [0.0, 0.0, 13.12], [4.61, 2.66, 13.12], [3.08, 0.0, 13.12], [1.54, 2.66, 13.12], [0.0, 3.55, 13.74], [1.54, 0.89, 13.74], [3.08, 3.55, 13.74], [4.61, 0.89, 13.74], [1.54, 0.89, 15.63], [0.0, 3.55, 15.63], [4.61, 0.89, 15.63], [3.08, 3.55, 15.63], [1.54, 4.44, 16.26], [3.08, 1.78, 16.26], [4.61, 4.44, 16.26], [0.0, 1.78, 16.26], [3.08, 1.78, 18.14], [1.54, 4.44, 18.14], [0.0, 1.78, 18.14], [4.61, 4.44, 18.14], [0.0, 0.0, 18.77], [4.61, 2.66, 18.77], [3.08, 0.0, 18.77], [1.54, 2.66, 18.77], [4.61, 2.66, 20.65], [3.08, 5.33, 20.65], [1.54, 2.66, 20.65], [0.0, 5.33, 20.65], [1.54, 0.89, 21.28], [0.0, 3.55, 21.28], [4.61, 0.89, 21.28], [3.08, 3.55, 21.28], [6.15, 3.55, 23.16], [1.54, 0.89, 23.16], [3.08, 3.55, 23.16], [4.61, 0.89, 23.16], [3.08, 1.78, 23.79], [1.54, 4.44, 23.78], [0.01, 1.78, 23.79], [4.62, 4.44, 23.78], [1.56, 4.43, 25.67], [3.08, 1.76, 25.67], [4.62, 4.45, 25.67], [0.03, 1.76, 25.69], [4.65, 2.68, 26.27], [3.08, 5.31, 26.29], [1.57, 2.68, 26.34], [0.02, 5.3, 26.31], [6.11, 0.02, 28.2], [4.4, 2.49, 28.08], [0.06, 5.57, 28.18], [1.71, 2.59, 28.25], [1.47, 0.9, 28.8], [3.21, 3.58, 28.89], [4.58, 0.86, 28.68], [0.0, 7.11, 7.25], [3.08, 8.88, 7.9], [4.67, 6.25, 8.15], [6.15, 8.81, 8.14], [1.48, 6.25, 8.15], [0.0, 7.1, 8.96], [4.6, 9.76, 8.6], [3.08, 7.12, 8.6], [1.55, 9.76, 8.6], [4.61, 9.76, 10.58], [6.15, 7.1, 10.74], [1.54, 9.76, 10.58], [3.08, 7.11, 10.58], [1.55, 8.0, 11.23], [3.08, 5.33, 11.18], [4.6, 8.0, 11.23], [6.15, 5.31, 11.23], [3.08, 5.33, 13.12], [1.54, 7.99, 13.12], [0.0, 5.33, 13.12], [4.61, 7.99, 13.12], [3.08, 8.88, 13.74], [4.61, 6.22, 13.74], [6.15, 8.88, 13.74], [1.54, 6.22, 13.74], [4.61, 6.22, 15.63], [3.08, 8.88, 15.63], [1.54, 6.22, 15.63], [6.15, 8.88, 15.63], [4.61, 9.77, 16.26], [0.0, 7.1, 16.26], [1.54, 9.77, 16.26], [3.08, 7.1, 16.26], [6.15, 7.1, 18.14], [4.61, 9.77, 18.14], [3.08, 7.1, 18.14], [1.54, 9.77, 18.14], [3.08, 5.33, 18.77], [1.54, 7.99, 18.77], [0.0, 5.33, 18.77], [4.61, 7.99, 18.77], [1.54, 7.99, 20.65], [0.0, 10.66, 20.65], [4.61, 7.99, 20.65], [3.08, 10.66, 20.65], [4.61, 6.22, 21.28], [3.08, 8.88, 21.28], [1.54, 6.22, 21.28], [6.15, 8.88, 21.28], [3.08, 8.88, 23.16], [4.61, 6.22, 23.16], [6.15, 8.88, 23.16], [1.54, 6.22, 23.16], [-0.0, 7.1, 23.79], [4.61, 9.77, 23.78], [3.07, 7.11, 23.8], [1.54, 9.76, 23.78], [4.6, 9.78, 25.67], [6.15, 7.09, 25.68], [1.52, 9.77, 25.67], [3.04, 7.09, 25.69], [1.51, 8.02, 26.35], [-0.01, 10.64, 26.28], [4.57, 8.01, 26.27], [3.05, 10.63, 26.3], [3.11, 5.35, 28.21], [1.35, 7.94, 28.26], [3.0, 0.2, 28.17], [4.83, 7.8, 28.07], [4.64, 6.19, 28.72], [6.0, 8.91, 28.88], [1.6, 6.25, 28.8], [0.79, 4.06, 48.74], [5.19, 2.16, 47.47], [1.86, 1.75, 47.43], [3.69, 0.61, 46.86], [0.64, 3.26, 47.0], [5.51, 4.7, 46.46], [2.27, 4.27, 46.42], [0.47, 2.6, 45.14], [3.5, 1.41, 44.83], [1.62, 5.05, 43.55], [4.42, 4.46, 43.52], [0.2, 3.33, 43.01], [3.28, 0.67, 43.01], [2.17, 2.23, 42.49], [4.95, 1.6, 42.46], [2.98, 5.24, 41.21], [5.96, 4.09, 40.94], [3.98, 2.4, 39.69], [0.61, 1.77, 39.66], [2.58, 0.67, 39.14], [5.65, 3.33, 39.14], [4.54, 4.89, 38.61], [1.17, 4.26, 38.58], [5.35, 2.57, 37.33], [2.18, 1.42, 37.07], [0.21, 5.07, 35.82], [2.99, 4.44, 35.79], [4.95, 3.33, 35.26], [1.88, 0.67, 35.26], [0.73, 2.19, 34.73], [3.54, 1.63, 34.76], [1.62, 5.29, 33.45], [4.82, 3.77, 33.07], [2.75, 2.69, 31.83], [5.61, 2.01, 31.19], [1.56, 0.92, 31.42], [4.37, 3.58, 31.13], [3.5, 5.32, 31.36], [6.11, 4.56, 30.85], [0.24, 3.53, 28.61], [0.79, 9.39, 48.74], [5.19, 7.49, 47.47], [1.86, 7.08, 47.43], [3.69, 5.93, 46.86], [0.64, 8.59, 47.0], [5.51, 10.03, 46.46], [2.27, 9.6, 46.42], [0.47, 7.93, 45.14], [3.5, 6.74, 44.83], [1.62, 10.38, 43.55], [4.42, 9.79, 43.52], [0.2, 8.66, 43.01], [3.28, 6.0, 43.01], [2.17, 7.55, 42.49], [4.95, 6.92, 42.46], [2.98, 10.57, 41.21], [5.96, 9.42, 40.94], [3.98, 7.73, 39.69], [0.61, 7.1, 39.66], [2.58, 6.0, 39.14], [5.65, 8.66, 39.14], [4.54, 10.22, 38.61], [1.17, 9.59, 38.58], [5.35, 7.9, 37.33], [2.18, 6.75, 37.07], [0.21, 10.4, 35.82], [2.99, 9.77, 35.79], [4.95, 8.66, 35.26], [1.88, 6.0, 35.26], [0.75, 7.54, 34.75], [3.53, 6.93, 34.71], [1.77, 10.65, 33.44], [4.59, 9.09, 33.09], [3.11, 7.89, 31.0], [5.74, 7.21, 31.63], [1.51, 6.21, 31.41], [4.84, 8.88, 31.12], [3.59, 10.43, 31.04], [0.39, 9.79, 31.5], [2.8, 9.0, 28.65]], "largest_force_eV_per_A": 0.057}, "notes_on_the_results": {"warnings": ["The slab of SiC carries a field, by which its levels are put 0.65 eV higher at the interface than in its middle. The values are less sure for that.", "Alone, the slab of SiC has states deep in its gap, as a face that isn't fully reconstructed does. Its bare levels, the dipole and the work may therefore be far from a real surface's, and so may the line-up where the crystals hardly bond.", "In the slab of CaSnF₆, the elements' potentials have shifted from the bulk's by amounts that differ by 0.27 eV, and their mean places its edges.", "CaSnF₆'s bare levels, and so the dipole, are those of its partly filled plane, and may be far from a real surface's. So may the line-up, where the crystals hardly bond.", "The joined cell has rearranged, moving an atom of F in CaSnF₆ by 2.8 Å, and another search could end elsewhere.", "The crystals have begun to react or mix, and the values include that. These atoms have lost at least half of their shortest bonds to their own crystal, and are bonded to the other: 2 F of CaSnF₆ (from Sn to Si).", "In the joined cell, through much of the slab of CaSnF₆, some distances between neighbours have changed by about 0.3 Å beyond any strain, so it may no longer have the structure that is named."]}, "run_times": ["structure search with the learned potential PET-MAD and D3 (224 atoms): 625 s on 16 vCPUs (Intel Xeon).", "r²SCAN+rVV10 potentials and edges of a bulk crystal in our DFT code, 2 runs (2 to 8 atoms): 6 s each on 16 vCPUs (AMD EPYC, Intel Xeon).", "HSE06 band edges of a bulk crystal in our DFT code, 2 runs (2 to 8 atoms): 7 to 8 s each on 16 vCPUs (AMD EPYC, Intel Xeon).", "r²SCAN+rVV10 relaxation of a slab in our DFT code, 6 runs (80 to 224 atoms): 56 to 2,116 s each on 16 vCPUs (AMD EPYC, Intel Xeon).", "r²SCAN+rVV10 single point of a slab in our DFT code, 5 runs (80 to 224 atoms): 40 to 238 s each on 16 vCPUs (AMD EPYC)."]}